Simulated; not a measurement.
{"formula": "SrAu2Al", "space_group": "Pnma", "property": "orbital make-up of the electronic states", "method": {"name": "r²SCAN, with Löwdin's projections of the states", "program": "our DFT code", "known_error": "In our tests on 61 crystals, our DFT code and VASP agreed within 0.05 eV on a centre and 1 point on a share nine times in ten, but another choice of orbitals often changes a share by 10 to 60% of itself, and typically moves a centre by 0.1 eV, or by 0.3 for an early metal's d and 0.7 for a metal's p."}, "notes": ["Our DFT code projects the states on free atoms' orbitals, made orthogonal by Löwdin's method, and our own script averages over energy, so counts and shares are approximate.", "A shell's centre is the mean energy of the middle 80% of its filled states, over all its element's atoms, and its marks are the means around their 10% and 90% points. Its count includes its share of the bonds, so a formally empty shell has one too.", "Energies are from the Fermi level, and states are counted down to −12 eV, or −17 for Al 3p. A shell may have gaps between its marks, so its centre is a mean and needn't be a level. Weight in a distant band can pull a mark far out, and the centre too.", "Densities of states are of both spins, and are converged to about 5%, except beside narrow peaks and in dips. Those at the Fermi level are averaged over about 0.1 eV, so beside a steep edge they take in its tail.", "The rest of the states lies in shells that aren't named, such as most elements' outer s, or in no orbital, as between the atoms. Most metals' empty p shells aren't projected on, so their neighbours' counts and shares take in part of that weight.", "The empty d shell of Sr is projected on for the shares, and not for the counts.", "The d shell of Sr is wide enough to take in part of the neighbours' states, so its weight at the Fermi level can be too high.", "These states are calculated without spin–orbit coupling, which would split Au 5d."], "caution": "The crystal's structure or ground state is in some doubt; see the notes after the results.", "structure": {"cell": {"a": 7.587, "b": 4.506, "c": 10.782}, "sites": [["Sr", "4c", 0.1497, 0.25, 0.1332], ["Au", "4c", 0.1457, 0.25, 0.8029], ["Au", "4c", 0.2016, 0.25, 0.4306], ["Al", "4c", 0.4696, 0.25, 0.8972]], "relaxed_in": "r²SCAN", "starting_structure": "a guess, made by putting other elements into another crystal's structure, and relaxing or resizing it with learned potentials"}, "values": {"filled_shells": {"Au 5d": {"electrons_per_atom": 9.7, "centre_eV": -4.98, "lower_mark_eV": -6.1, "upper_mark_eV": -3.9}, "Al 3p": {"electrons_per_atom": 2.6, "centre_eV": -3.24, "lower_mark_eV": -6.7, "upper_mark_eV": -0.3}}, "states_at_the_fermi_level_per_eV_per_atom": 0.39, "mean_states_per_eV_per_atom_in_ranges_from_the_fermi_level": {"−1.5 to 0 eV": 0.35, "−0.3 to 0 eV": 0.49, "0 to 0.3 eV": 0.35, "0 to 1.5 eV": 0.4}, "shares_at_the_fermi_level_percent": {"Al 3p": 36, "Sr 4d": 25, "Au 5d": 8, "the rest": 30}, "states_at_the_fermi_level_per_eV_per_atom_of_its_element": {"Sr 4d": 0.39, "Au 5d": 0.066, "Al 3p": 0.56}}, "ground_state": {"method": "r²SCAN", "program": "our DFT code", "energy_above_hull_meV_per_atom": 0, "magnetic_order": "none"}, "notes_on_the_results": {"notes": ["Within 1.5 eV of the Fermi level the density of states, per eV and atom and averaged over about 0.1 eV, is highest (0.58) at +1.10 eV. Within 1.5 eV of the Fermi level it is lowest (0.20) at −0.80 eV.", "The remaining notes are on the crystal's structure and ground state.", "Learned potentials relaxed some other structures of this formula and put them higher, and DFT didn't calculate them, so one may still be lower."]}, "run_times": {"this_property": ["Our DFT code, r²SCAN single point with density of states, 2 runs (16 atoms, 160 k-points, 810-point k-mesh for the density of states): 49 to 61 s each on 16 vCPUs (AMD EPYC).", "Of these, the runs added for the analysis of the shells (methods run: r²SCAN) used 16 vCPU-minutes.", "Of these, the runs added for the analysis of the Fermi level (methods run: r²SCAN) used 13 vCPU-minutes.", "A calculation may also rest on runs that weren't added for it."]}}